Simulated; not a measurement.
{"series": "Adsorption of TiCl4 on bixbyite Y₂O₃(111), beyond DFT", "what_changes": "how the surface is ended", "about": "These values are gathered from the members' own records, and the series may have further members that aren't given here. A pair of members is compared in the methods that have both. The methods disagree on it if two put it in opposite orders, each by more than any stated margin, and it's otherwise too close to tell if one is within that margin. Signs are counted likewise. A percentage is null where the mean size is within the margin. Agreement between methods doesn't show that they're right.", "quantities": [{"quantity": "adsorption energy, in eV", "methods_and_checks": ["Plane-wave PAW DFT, with one adsorbate in a periodic slab's cell. A learned potential proposed the poses, r²SCAN+rVV10 relaxed the best, and the other functionals took its lowest structure, which they relaxed again on metals and left as it was elsewhere, so another form may be lower in them. Each value is for the lowest structure found in which the adsorbate stays whole, counted from the clean slab and the free adsorbate, and is negative for binding. A member that reacted in every start, or in effect in its lowest structure, is missing. Reactions weren't searched for and no barrier was calculated, so a member with no remark on a lower product may be only metastable too. Members can also differ in their cell, as each one's coverage shows, and unlike surfaces in their slab's thickness and in how fully they're ended. The methods beyond DFT are single points on r²SCAN+rVV10's structures. The RPA takes the whole slab and PBEsol's orbitals, and rSE adds renormalised single excitations. A CCSD(T)-corrected value is RPA+rSE's on the slab, or failing that r²SCAN+rVV10's, plus CCSD(T)'s difference from it on a capped cluster."], "members": [{"member": "bare bixbyite Y₂O₃(111)", "note": "0.5 per nm²; Ti bonded to the surface's O at 1.73 Å; the search also met a lower product of a reaction, at -3.84 eV in r²SCAN+rVV10; in r²SCAN+rVV10 its class is unchecked against measurements; in RPA+rSE its class is unchecked against measurements", "RPA+rSE": -3.6, "RPA": -3.46, "r²SCAN+rVV10": -3.7, "rev-vdW-DF2": -3.26, "RPBE-D3": -3.16, "HSE06-D3": -4.02, "ωB97M-V": -3.87}, {"member": "fluorinated bixbyite Y₂O₃(111), with 3.1 bridging F per nm²", "note": "0.5 per nm²; Ti bonded to the surface's O at 1.78 Å, with 2 Ti–Cl bonds much stretched, with 2 Y–O bonds of the slab opened; in r²SCAN+rVV10 its class is unchecked against measurements; its own record has a doubt; in RPA+rSE its class is unchecked against measurements", "RPA+rSE": -2.88, "RPA": -2.58, "r²SCAN+rVV10": -2.84, "rev-vdW-DF2": -2.26, "RPBE-D3": -1.9, "HSE06-D3": -3.08, "ωB97M-V": -2.96}, {"member": "hydroxylated bixbyite Y₂O₃(111), with 3.1 bridging OH per nm²", "note": "0.5 per nm²; Ti bonded to the surface's O at 1.74 Å, hydrogen-bonded; the search also met a lower product of a reaction, at -5.02 eV in r²SCAN+rVV10; in r²SCAN+rVV10 its class is unchecked against measurements; in RPA+rSE its class is unchecked against measurements", "RPA+rSE": -3.2, "RPA": -3.05, "r²SCAN+rVV10": -3.33, "rev-vdW-DF2": -2.87, "RPBE-D3": -2.83, "HSE06-D3": -3.69, "ωB97M-V": -3.45}], "agreement": {"margin": 0.05, "all methods": {"on_each_member's_sign": {"agree": 3, "disagree": 0}, "on_each_pair's_order": {"agree": 3, "disagree": 0}}, "RPA against RPA+rSE": {"on_each_member's_sign": {"agree": 3, "disagree": 0}, "on_each_pair's_order": {"agree": 3, "disagree": 0}, "mean_difference": 0.197, "mean_absolute_difference_as_percent_of_the_mean_size": 6.1, "mean_absolute_difference_in_changes_between_members_as_percent_of_their_mean_size": 22.2}, "r²SCAN+rVV10 against RPA+rSE": {"on_each_member's_sign": {"agree": 3, "disagree": 0}, "on_each_pair's_order": {"agree": 3, "disagree": 0}, "mean_difference": -0.0633, "mean_absolute_difference_as_percent_of_the_mean_size": 2.8, "mean_absolute_difference_in_changes_between_members_as_percent_of_their_mean_size": 23.6}, "rev-vdW-DF2 against RPA+rSE": {"on_each_member's_sign": {"agree": 3, "disagree": 0}, "on_each_pair's_order": {"agree": 3, "disagree": 0}, "mean_difference": 0.43, "mean_absolute_difference_as_percent_of_the_mean_size": 13.3, "mean_absolute_difference_in_changes_between_members_as_percent_of_their_mean_size": 40.3}, "RPBE-D3 against RPA+rSE": {"on_each_member's_sign": {"agree": 3, "disagree": 0}, "on_each_pair's_order": {"agree": 3, "disagree": 0}, "mean_difference": 0.597, "mean_absolute_difference_as_percent_of_the_mean_size": 18.5, "mean_absolute_difference_in_changes_between_members_as_percent_of_their_mean_size": 84.7}, "HSE06-D3 against RPA+rSE": {"on_each_member's_sign": {"agree": 3, "disagree": 0}, "on_each_pair's_order": {"agree": 3, "disagree": 0}, "mean_difference": -0.37, "mean_absolute_difference_as_percent_of_the_mean_size": 11.5, "mean_absolute_difference_in_changes_between_members_as_percent_of_their_mean_size": 40.3}, "ωB97M-V against RPA+rSE": {"on_each_member's_sign": {"agree": 3, "disagree": 0}, "on_each_pair's_order": {"agree": 3, "disagree": 0}, "mean_difference": -0.2, "mean_absolute_difference_as_percent_of_the_mean_size": 6.2, "mean_absolute_difference_in_changes_between_members_as_percent_of_their_mean_size": 26.4}}}]}